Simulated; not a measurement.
{"formula": "K2Sr3Si3O10", "space_group": "C2/c", "property": "orbital make-up of the electronic states", "method": {"name": "r²SCAN, with Löwdin's projections of the states", "program": "our DFT code", "known_error": "In our tests on 61 crystals, our DFT code and VASP agreed within 0.05 eV on a centre and 1 point on a share nine times in ten, but another choice of orbitals often changes a share by 10 to 60% of itself, and typically moves a centre by 0.1 eV, or by 0.3 for an early metal's d and 0.7 for a metal's p."}, "notes": ["Our DFT code projects the states on free atoms' orbitals, made orthogonal by Löwdin's method, and our own script averages over energy, so counts and shares are approximate.", "A shell's centre is the mean energy of the middle 80% of its filled states, over all its element's atoms, and its marks are the means around their 10% and 90% points. Its count includes its share of the bonds, so a formally empty shell has one too.", "What a shell has below the lowest energy that is counted, as in the 2s bands of N, O and F, is left out, so its count can be short.", "Energies are from the valence-band top, and states are counted down to −12 eV, or −17 for K 3p. A shell may have gaps between its marks, so its centre is a mean and needn't be a level. Weight in a distant band can pull a mark far out, and the centre too.", "The shares of the highest filled and the lowest empty state are means over any states that are degenerate with them. Those within 0.3 eV can differ, since a flatter band nearby can outweigh that state.", "The empty d shell of Sr is projected on for the shares, and not for the counts.", "The d shell of Sr is wide enough to take in part of the neighbours' states, so its weight in the filled states can be too high.", "The remaining notes are on the crystal's structure and ground state.", "The gap in r²SCAN is typically 20 to 30% too narrow, by our tests."], "caution": "Some of these results are doubtful; see the notes after them.", "structure": {"cell": {"a": 10.676, "b": 10.92, "c": 10.098, "beta": 117.83}, "sites": [["K", "8f", 0.1553, 0.1278, 0.0209], ["Sr", "4e", 0, 0.1218, 0.25], ["Sr", "8f", 0.1096, 0.3825, 0.4837], ["Si", "4e", 0, 0.6695, 0.25], ["Si", "8f", 0.2146, 0.1361, 0.7102], ["O", "8f", 0.0586, 0.4049, 0.9035], ["O", "8f", 0.1268, 0.3109, 0.2324], ["O", "8f", 0.1285, 0.2391, 0.761], ["O", "8f", 0.1379, 0.1367, 0.5264], ["O", "8f", 0.2007, 0.0055, 0.7772]], "relaxed_in": "r²SCAN", "starting_structure": "a guess, made by putting other elements into another crystal's structure, and relaxing or resizing it with learned potentials"}, "values": {"filled_shells": {"K 3p": {"electrons_per_atom": 6.0, "centre_eV": -11.78, "lower_mark_eV": -11.9, "upper_mark_eV": -11.7}, "Si 3p": {"electrons_per_atom": 0.9, "centre_eV": -3.63, "lower_mark_eV": -6.9, "upper_mark_eV": -1.6}, "O 2p": {"electrons_per_atom": 5.2, "centre_eV": -1.95, "lower_mark_eV": -4.8, "upper_mark_eV": -0.3}}, "shares_within_0.3_eV_of_the_valence_band_top_percent": {"O 2p": 96, "Sr 4d": 2, "the rest": 2}, "shares_within_0.3_eV_of_the_conduction_band_bottom_percent": {"O 2p": 3, "Sr 4d": 2, "the rest": 95}, "shares_of_the_highest_filled_state_percent": {"O 2p": 97, "Sr 4d": 1, "the rest": 2}, "shares_of_the_lowest_empty_state_percent": {"Sr 4d": 2, "O 2p": 1, "the rest": 97}}, "ground_state": {"method": "r²SCAN", "program": "our DFT code", "energy_above_hull_meV_per_atom": 0, "magnetic_order": "none"}, "notes_on_the_results": {"notes": ["The highest energy at which K 3p holds most of the states is −11.61 eV, and the next band begins 3.65 eV above that.", "The rest of the states lies in shells that aren't named, such as most elements' outer s, or in no orbital, as between the atoms. At the conduction-band bottom it is so large that the named shells are a poor description. Most metals' empty p shells aren't projected on, so their neighbours' counts and shares take in part of that weight."]}, "run_times": {"this_property": ["Our DFT code, r²SCAN single point with density of states, 2 runs (36 atoms, 48 k-points, 448-point k-mesh for the density of states): 2.8 to 3.4 min each on 16 vCPUs (Intel Xeon).", "Of these, the runs added for the analysis of the shells (methods run: r²SCAN) used 45 vCPU-minutes.", "Of these, the runs added for the analysis of the band edges (methods run: r²SCAN) used 54 vCPU-minutes.", "A calculation may also rest on runs that weren't added for it."]}}